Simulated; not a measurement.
{"material": "R-3m RbTbSe₂(10-11) on Pmn2₁ Ag₃AsS₄(110)", "family": "junctions of semiconductors and insulators", "design": {"substrate": "Ag3AsS4", "film": "RbTbSe2", "fit": 1}, "method": "One abrupt interface between two stoichiometric slabs in vacuum, at 0 K, with the film strained to the substrate. Indices are on the axes of each space group's standard setting. Each crystal was relaxed beforehand in r²SCAN+rVV10 in VASP. The learned potential PET-MAD ranked its faces and endings, and with D3 chose the arrangement, and but for magnetic metals and some other magnets set the film's thinning and inner displacements and each slab's far face, which DFT holds as they are. r²SCAN+rVV10 in our DFT code (PAW, 480 eV, dipole correction) relaxed up to 6 Å on each side of the interface, and the same atoms of each slab alone, for up to three pairs of endings. The values are those of the pair with the highest work of separation less the cost of its two cuts, which is the potential's less what the bare slabs gain in DFT. Band edges are those of the unstrained bulk crystals in HSE06, plus any spin–orbit shift from r²SCAN in VASP, lined up by the atoms' potentials in each slab's middle, and followed to the interface along any field there.", "check_against_measurements": {"summary": "The valence offsets were compared with published measurements on 103 pairs, whatever face was measured, and the conduction offsets on 40, many of them derived from measured gaps. They were 0.91 and 0.93 eV off (root mean square). Half of the valence offsets were within 0.38 eV, but 19 missed by over 1 eV, and the worst by 3.9 eV. Sorted afterwards, those with a face that is said to be made neutral by a partly filled plane, or with a warning of a field, did no better than predicting no change, and those with a gap of over 6 eV were about 1.2 eV off. The work and the dipole are unchecked. About a fifth of the library was added after this comparison: most of its magnets, ordered alloys and semimetals, every crystal of over 24 atoms, and those with Pr, Nd or a noble gas.", "properties": {"valence offset": {"bar": "missed, with a mean error in a change of 0.92 eV, against a bar of 0.35 and 1.76 for predicting no change", "least_change_taken_as_resolved": "0.95 eV"}, "conduction offset": {"bar": "missed, with a mean error in a change of 0.70 eV, against a bar of 0.35 and 1.42 for predicting no change", "least_change_taken_as_resolved": "0.95 eV"}}}, "known_limit": "Where our DFT code holds a lanthanide's 4f shell in the core, it uses pslibrary's PAW files with an added f projector. That projector was set by agreement with VASP, so a repeat in VASP isn't wholly independent.", "warnings": ["The 4f electrons of Tb are held in the core, as for a trivalent atom, by pslibrary's PAW files with an added f projector that was set by agreement with VASP.", "Nothing tests how far the two crystals would react in time, or whether this interface could be grown. Other faces, endings or oxygen contents can give very different values."], "caution": "Some of these results are doubtful; see the notes after them.", "substrate": {"formula": "Ag3AsS4", "space_group": "Pmn2_1", "lattice_lengths_A": [7.725, 6.966, 6.558], "face": "(110)", "cells_in_the_ending": 1, "outer_planes_before_relaxing": "AgS, AgS at 0.4 Å, Ag at 0.9 Å, S at 1.4 Å", "on_the_relaxed_bare_face": "each element's outermost atom lies at a depth of 0.0 Å for S, 0.7 Å for Ag and 1.6 Å for As", "hse06_gap_eV": 1.59, "r2scan_rvv10_gap_without_spin_orbit_coupling_eV": 0.87, "spin_orbit_coupling_included": true, "bare_ionisation_energy_eV": 6.12, "bare_electron_affinity_eV": 4.53}, "film": {"formula": "RbTbSe2", "space_group": "R-3m", "lattice_lengths_A": [4.215, 4.215, 23.7], "face": "(10-11)", "cells_in_the_ending": 2, "outer_planes_before_relaxing": "Rb, Se₂ at 0.8 Å, Tb₂ at 1.8 Å, Se₂ at 2.8 Å", "on_the_relaxed_bare_face": "each element's outermost atom lies at a depth of 0.0 Å for Rb, 1.0 Å for Se and 2.2 Å for Tb", "note": "The lattice lengths are the unstrained crystal's, and the bare levels the strained film's.", "hse06_gap_eV": 2.54, "r2scan_rvv10_gap_without_spin_orbit_coupling_eV": 2.22, "spin_orbit_coupling_included": true, "bare_ionisation_energy_eV": 4.48, "bare_electron_affinity_eV": 1.94}, "fit": "4 cells of RbTbSe₂(10-11) on 2 of Ag₃AsS₄(110), with [2-31-1] along [1-10], in 136.4 Å² and 240 atoms; the film is strained by +2.4% and −1.1% in the plane and −0.1% along its normal", "values": {"valence_offset_eV": 0.44, "conduction_offset_eV": 1.39, "work_of_separation_J_per_m2": 0.49, "shortest_distance_across_A": 2.54, "interface_dipole_eV": -1.2, "alignment": "staggered (type II), with the lower conduction edge in Ag₃AsS₄ and the higher valence edge in RbTbSe₂"}, "standard_errors": {}, "definitions": {"valence_offset_eV": "The film's valence edge less the substrate's.", "conduction_offset_eV": "The film's conduction edge less the substrate's.", "work_of_separation_J_per_m2": "The energy to part the interface into two relaxed slabs, with the film still strained.", "shortest_distance_across_A": "The shortest distance between an atom of the substrate and one of the film.", "interface_dipole_eV": "How far joining raises the film's levels against the substrate's, from where a common vacuum level puts them."}, "search": ["the learned potential PET-MAD, with D3's dispersion, relaxed 32 placings, and has a work of separation of 0.52 J/m² for this one", "Ag₃AsS₄ ends, before relaxing and in one cell of its face, in AgS, AgS at 0.4 Å, Ag at 0.9 Å, S at 1.4 Å", "RbTbSe₂(10-11) is made neutral by a partly filled outer plane, and ends, before relaxing and in 2 cells of its face, in Rb, Se₂ at 0.8 Å, Tb₂ at 1.8 Å, Se₂ at 2.8 Å", "the potential has no spin, and was given Y in place of Tb"], "other_endings": [], "bonding": "shortest distance across 2.54 Å (Se–Ag, the film's atom first); contacts within 1.17 times their covalent radii and 0.7 Å of both atoms' shortest: Se–Ag 2.2 per nm² at 2.54–2.56 Å, Tb–S 1.5 per nm² at 3.07–3.40 Å, Rb–S 4.4 per nm² at 3.36–3.79 Å, Rb–Ag 1.5 per nm² at 3.39–3.53 Å", "structure": {"cell_A": [[0.0, 10.402, 0.0], [-13.116, 0.0, 0.0], [0.0, 0.0, 57.6]], "symbols": "Ag S S Ag Ag S S As As S S Ag Ag S S Ag Ag S S Ag Ag S S As As S S Ag Ag S S Ag Ag S S Ag Ag S S As As S S Ag Ag S S Ag Ag S S Ag Ag S S As As S S Ag Ag S S Ag Ag S S Ag Ag S S As As S S Ag Ag S S Ag Ag S S Ag Ag S S As As S S Ag Ag S S Ag Ag S S Ag Ag S S As As S S Ag Ag S S Ag Ag S S Ag Ag S S As As S S Ag Ag S S Ag Ag S S Ag Ag S S As As S S Ag Ag S S Ag Ag S S Ag Ag S S As As S S Ag Ag S S Ag Rb Se Se Tb Tb Se Se Rb Rb Se Se Tb Tb Se Se Rb Rb Se Se Tb Tb Se Se Rb Rb Se Se Tb Tb Se Se Rb Rb Se Se Tb Tb Se Se Rb Rb Se Se Tb Tb Se Se Rb Rb Se Se Tb Tb Se Se Rb Rb Se Se Tb Tb Se Se Rb Rb Se Se Tb Tb Se Se Rb Rb Se Se Tb Tb Se Se Rb", "substrate_atoms": 160, "positions_from_the_learned_potential_A": [[-12.62, 3.38, 7.47], [-3.76, 2.77, 6.81], [-0.64, 5.58, 7.35], [-2.97, 4.85, 7.89], [-5.98, 9.77, 8.91], [-3.76, 9.89, 7.9], [-0.84, 1.35, 8.21], [-3.04, 1.47, 8.4], [-6.51, 6.08, 9.35], [-4.33, 6.23, 9.41], [-0.85, 8.03, 9.85], [-3.36, 8.55, 9.93], [-6.23, 2.28, 10.3], [-3.72, 2.08, 10.43], [-0.67, 4.58, 10.8], [-3.23, 4.55, 11.0], [-0.02, 8.97, 12.03], [-4.0, 8.71, 12.31], [-0.49, 1.02, 12.41], [-2.94, 0.57, 12.41], [-6.22, 5.27, 12.97], [-3.77, 5.32, 13.42], [-0.91, 7.38, 13.79], [-3.09, 7.38, 13.79], [-6.37, 1.61, 14.42], [-4.19, 1.61, 14.43], [-0.49, 3.67, 14.8], [-2.94, 3.71, 15.25], [-6.22, 8.42, 15.8], [-3.77, 7.96, 15.8], [-0.73, 0.27, 15.9], [-3.3, 0.02, 16.19], [-0.02, 4.3, 17.2], [-4.0, 4.05, 17.49], [-0.49, 6.76, 17.58], [-2.94, 6.31, 17.59], [-6.22, 0.61, 18.14], [-3.77, 0.65, 18.59], [-0.91, 2.72, 18.96], [-3.09, 2.71, 18.97], [-6.37, 7.34, 19.6], [-4.19, 7.34, 19.6], [-0.49, 9.41, 19.97], [-2.94, 9.45, 20.42], [-6.22, 3.75, 20.97], [-3.77, 3.3, 20.98], [-0.73, 6.01, 21.08], [-3.3, 5.76, 21.36], [-0.02, 10.04, 22.38], [-4.0, 9.78, 22.66], [-0.49, 2.1, 22.76], [-2.94, 1.64, 22.76], [-6.22, 6.34, 23.31], [-3.77, 6.39, 23.77], [-0.91, 8.45, 24.14], [-3.09, 8.45, 24.14], [-6.37, 2.68, 24.77], [-4.19, 2.68, 24.77], [-0.49, 4.74, 25.14], [-2.94, 4.78, 25.6], [-6.22, 9.49, 26.15], [-3.77, 9.03, 26.15], [-0.73, 1.35, 26.25], [-3.28, 1.1, 26.44], [-13.12, 5.27, 27.56], [-3.99, 5.12, 27.89], [-0.22, 7.78, 28.01], [-2.62, 7.17, 27.77], [-6.57, 1.64, 28.62], [-4.01, 1.72, 28.81], [-0.89, 3.53, 29.19], [-3.09, 3.64, 29.26], [-6.41, 8.52, 30.03], [-4.22, 8.29, 29.91], [-0.7, 0.09, 30.08], [-2.72, 9.91, 28.73], [-6.11, 4.89, 31.21], [-3.73, 3.96, 31.36], [-0.78, 7.08, 31.44], [-3.42, 6.44, 31.42], [-6.06, 3.38, 7.47], [-10.32, 2.77, 6.81], [-7.19, 5.58, 7.35], [-9.52, 4.85, 7.89], [-12.54, 9.77, 8.91], [-10.32, 9.89, 7.9], [-7.4, 1.35, 8.21], [-9.6, 1.47, 8.4], [-13.07, 6.08, 9.35], [-10.88, 6.23, 9.41], [-7.4, 8.03, 9.85], [-9.92, 8.55, 9.93], [-12.79, 2.28, 10.3], [-10.28, 2.08, 10.43], [-7.22, 4.58, 10.8], [-9.79, 4.55, 11.0], [-6.58, 8.97, 12.03], [-10.56, 8.71, 12.31], [-7.05, 1.02, 12.41], [-9.5, 0.57, 12.41], [-12.78, 5.27, 12.97], [-10.33, 5.32, 13.42], [-7.47, 7.38, 13.79], [-9.65, 7.38, 13.79], [-12.93, 1.61, 14.42], [-10.74, 1.61, 14.43], [-7.05, 3.67, 14.8], [-9.5, 3.71, 15.25], [-12.78, 8.42, 15.8], [-10.33, 7.96, 15.8], [-7.28, 0.27, 15.9], [-9.86, 0.02, 16.19], [-6.58, 4.3, 17.2], [-10.56, 4.05, 17.49], [-7.05, 6.76, 17.58], [-9.5, 6.31, 17.59], [-12.78, 0.61, 18.14], [-10.33, 0.65, 18.59], [-7.47, 2.72, 18.96], [-9.65, 2.71, 18.97], [-12.93, 7.34, 19.6], [-10.74, 7.34, 19.6], [-7.05, 9.41, 19.97], [-9.5, 9.45, 20.42], [-12.78, 3.75, 20.97], [-10.33, 3.3, 20.98], [-7.28, 6.01, 21.08], [-9.86, 5.76, 21.36], [-6.58, 10.04, 22.38], [-10.56, 9.78, 22.66], [-7.05, 2.1, 22.76], [-9.5, 1.64, 22.76], [-12.78, 6.34, 23.31], [-10.33, 6.39, 23.77], [-7.47, 8.45, 24.14], [-9.65, 8.45, 24.14], [-12.93, 2.68, 24.77], [-10.74, 2.68, 24.77], [-7.05, 4.74, 25.14], [-9.5, 4.78, 25.6], [-12.78, 9.49, 26.15], [-10.33, 9.03, 26.15], [-7.28, 1.35, 26.25], [-9.92, 1.1, 26.57], [-6.57, 5.63, 27.47], [-10.5, 5.26, 27.82], [-7.19, 8.01, 28.02], [-9.68, 7.63, 28.24], [-12.45, 1.46, 28.31], [-10.15, 1.79, 29.03], [-7.41, 3.98, 29.24], [-9.59, 3.91, 29.3], [-12.91, 8.52, 30.08], [-10.72, 8.81, 30.32], [-6.93, 0.17, 30.6], [-9.4, 0.48, 31.23], [-12.59, 5.25, 30.45], [-10.37, 4.52, 31.26], [-7.08, 7.24, 31.62], [-9.46, 6.82, 31.11], [-3.51, 7.34, 50.79], [-3.32, 0.07, 49.77], [-6.6, 7.95, 49.81], [-2.57, 2.5, 48.65], [-12.41, 5.15, 48.61], [-2.13, 5.34, 47.93], [-5.36, 2.7, 47.87], [-1.98, 8.74, 47.14], [-5.35, 6.07, 47.19], [-1.95, 1.74, 46.07], [-11.8, 4.32, 46.06], [-1.46, 4.47, 45.21], [-4.72, 1.86, 45.2], [-0.88, 7.12, 44.26], [-4.16, 4.51, 44.26], [-7.35, 5.32, 43.42], [-4.07, 7.92, 43.42], [-0.71, 3.52, 42.57], [-3.99, 0.92, 42.57], [-0.14, 6.2, 41.61], [-3.42, 3.6, 41.61], [-6.14, 3.67, 40.65], [-2.86, 6.27, 40.65], [-6.05, 7.07, 39.81], [-2.78, 9.67, 39.81], [-12.53, 5.27, 38.97], [-2.69, 2.67, 38.97], [-5.39, 2.73, 37.98], [-2.11, 5.34, 37.95], [-4.87, 5.41, 37.12], [-1.59, 8.04, 37.13], [-4.88, 8.91, 36.27], [-8.08, 6.32, 35.95], [-4.7, 1.81, 35.33], [-1.44, 4.48, 35.24], [-4.24, 4.64, 34.47], [-0.95, 7.32, 34.43], [-3.7, 7.31, 33.84], [-6.89, 4.38, 33.66], [-3.64, 0.11, 32.27], [-10.07, 2.14, 50.79], [-9.88, 5.27, 49.77], [-0.05, 2.75, 49.81], [-9.13, 7.7, 48.65], [-5.85, 10.35, 48.61], [-8.69, 0.14, 47.93], [-11.91, 7.91, 47.87], [-8.54, 3.54, 47.14], [-11.91, 0.87, 47.19], [-8.51, 6.94, 46.07], [-5.24, 9.52, 46.06], [-8.01, 9.67, 45.21], [-11.28, 7.06, 45.2], [-7.44, 1.91, 44.26], [-10.71, 9.72, 44.26], [-0.79, 0.11, 43.42], [-10.63, 2.72, 43.42], [-7.27, 8.72, 42.57], [-10.54, 6.12, 42.57], [-6.7, 0.99, 41.61], [-9.98, 8.8, 41.61], [-12.7, 8.87, 40.65], [-9.42, 1.07, 40.65], [-12.61, 1.87, 39.81], [-9.33, 4.47, 39.81], [-5.97, 0.07, 38.97], [-9.25, 7.87, 38.97], [-11.98, 7.92, 37.99], [-8.69, 0.12, 38.02], [-11.43, 0.27, 37.16], [-8.16, 2.83, 37.13], [-11.29, 3.71, 35.93], [-1.54, 1.12, 36.23], [-11.32, 7.05, 35.33], [-8.03, 9.61, 35.43], [-10.82, 9.75, 34.61], [-7.49, 1.88, 34.6], [-10.02, 1.73, 33.42], [-0.31, 9.92, 33.72], [-13.08, 2.5, 32.29]], "relaxed_positions_A": [[-12.62, 3.38, 7.47], [-3.76, 2.77, 6.81], [-0.64, 5.58, 7.35], [-2.97, 4.85, 7.89], [-5.98, 9.77, 8.91], [-3.76, 9.89, 7.9], [-0.84, 1.35, 8.21], [-3.04, 1.47, 8.4], [-6.51, 6.08, 9.35], [-4.33, 6.23, 9.41], [-0.85, 8.03, 9.85], [-3.36, 8.55, 9.93], [-6.23, 2.28, 10.3], [-3.72, 2.08, 10.43], [-0.67, 4.58, 10.8], [-3.23, 4.55, 11.0], [-0.02, 8.97, 12.03], [-4.0, 8.71, 12.31], [-0.49, 1.02, 12.41], [-2.94, 0.57, 12.41], [-6.22, 5.27, 12.97], [-3.77, 5.32, 13.42], [-0.91, 7.38, 13.79], [-3.09, 7.38, 13.79], [-6.37, 1.61, 14.42], [-4.19, 1.61, 14.43], [-0.49, 3.67, 14.8], [-2.94, 3.71, 15.25], [-6.22, 8.42, 15.8], [-3.77, 7.96, 15.8], [-0.73, 0.27, 15.9], [-3.3, 0.02, 16.19], [-0.02, 4.3, 17.2], [-4.0, 4.05, 17.49], [-0.49, 6.76, 17.58], [-2.94, 6.31, 17.59], [-6.22, 0.61, 18.14], [-3.77, 0.65, 18.59], [-0.91, 2.72, 18.96], [-3.09, 2.71, 18.97], [-6.37, 7.34, 19.6], [-4.19, 7.34, 19.6], [-0.49, 9.41, 19.97], [-2.94, 9.45, 20.42], [-6.22, 3.75, 20.97], [-3.77, 3.3, 20.98], [-0.73, 6.01, 21.08], [-3.3, 5.76, 21.36], [-0.02, 10.04, 22.38], [-4.0, 9.78, 22.66], [-0.49, 2.1, 22.76], [-2.94, 1.64, 22.76], [-6.22, 6.34, 23.31], [-3.77, 6.39, 23.77], [-0.91, 8.45, 24.14], [-3.09, 8.45, 24.14], [-6.37, 2.68, 24.77], [-4.19, 2.68, 24.77], [-0.49, 4.74, 25.14], [-2.94, 4.78, 25.6], [-6.22, 9.49, 26.15], [-3.77, 9.03, 26.15], [-0.73, 1.35, 26.25], [-3.25, 1.07, 26.42], [-13.05, 5.26, 27.55], [-3.94, 5.19, 27.89], [-0.2, 7.78, 28.02], [-2.64, 7.32, 27.85], [-6.66, 1.65, 28.66], [-4.08, 1.78, 28.69], [-0.88, 3.53, 29.16], [-3.08, 3.65, 29.21], [-6.39, 8.49, 30.01], [-4.19, 8.26, 29.91], [-0.65, 0.13, 30.1], [-2.79, 10.08, 28.98], [-6.08, 4.6, 31.3], [-3.65, 3.91, 31.31], [-0.85, 7.09, 31.42], [-3.52, 6.37, 31.51], [-6.06, 3.38, 7.47], [-10.32, 2.77, 6.81], [-7.19, 5.58, 7.35], [-9.52, 4.85, 7.89], [-12.54, 9.77, 8.91], [-10.32, 9.89, 7.9], [-7.4, 1.35, 8.21], [-9.6, 1.47, 8.4], [-13.07, 6.08, 9.35], [-10.88, 6.23, 9.41], [-7.4, 8.03, 9.85], [-9.92, 8.55, 9.93], [-12.79, 2.28, 10.3], [-10.28, 2.08, 10.43], [-7.22, 4.58, 10.8], [-9.79, 4.55, 11.0], [-6.58, 8.97, 12.03], [-10.56, 8.71, 12.31], [-7.05, 1.02, 12.41], [-9.5, 0.57, 12.41], [-12.78, 5.27, 12.97], [-10.33, 5.32, 13.42], [-7.47, 7.38, 13.79], [-9.65, 7.38, 13.79], [-12.93, 1.61, 14.42], [-10.74, 1.61, 14.43], [-7.05, 3.67, 14.8], [-9.5, 3.71, 15.25], [-12.78, 8.42, 15.8], [-10.33, 7.96, 15.8], [-7.28, 0.27, 15.9], [-9.86, 0.02, 16.19], [-6.58, 4.3, 17.2], [-10.56, 4.05, 17.49], [-7.05, 6.76, 17.58], [-9.5, 6.31, 17.59], [-12.78, 0.61, 18.14], [-10.33, 0.65, 18.59], [-7.47, 2.72, 18.96], [-9.65, 2.71, 18.97], [-12.93, 7.34, 19.6], [-10.74, 7.34, 19.6], [-7.05, 9.41, 19.97], [-9.5, 9.45, 20.42], [-12.78, 3.75, 20.97], [-10.33, 3.3, 20.98], [-7.28, 6.01, 21.08], [-9.86, 5.76, 21.36], [-6.58, 10.04, 22.38], [-10.56, 9.78, 22.66], [-7.05, 2.1, 22.76], [-9.5, 1.64, 22.76], [-12.78, 6.34, 23.31], [-10.33, 6.39, 23.77], [-7.47, 8.45, 24.14], [-9.65, 8.45, 24.14], [-12.93, 2.68, 24.77], [-10.74, 2.68, 24.77], [-7.05, 4.74, 25.14], [-9.5, 4.78, 25.6], [-12.78, 9.49, 26.15], [-10.33, 9.03, 26.15], [-7.28, 1.35, 26.25], [-9.9, 1.1, 26.59], [-6.52, 5.63, 27.47], [-10.47, 5.26, 27.81], [-7.18, 7.99, 28.0], [-9.69, 7.67, 28.26], [-12.44, 1.46, 28.31], [-10.12, 1.79, 29.05], [-7.42, 4.01, 29.25], [-9.6, 3.92, 29.33], [-12.92, 8.52, 30.09], [-10.72, 8.82, 30.33], [-6.91, 0.14, 30.61], [-9.34, 0.48, 31.3], [-12.61, 5.29, 30.44], [-10.39, 4.57, 31.25], [-7.01, 7.11, 31.55], [-9.41, 6.87, 31.1], [-3.53, 7.35, 50.81], [-3.34, 0.08, 49.79], [-6.62, 7.95, 49.83], [-2.58, 2.5, 48.67], [-12.42, 5.15, 48.63], [-2.15, 5.35, 47.95], [-5.37, 2.71, 47.89], [-1.99, 8.75, 47.16], [-5.37, 6.07, 47.21], [-1.96, 1.74, 46.09], [-11.81, 4.32, 46.08], [-1.47, 4.48, 45.23], [-4.73, 1.86, 45.22], [-0.89, 7.12, 44.28], [-4.17, 4.52, 44.28], [-7.37, 5.32, 43.44], [-4.09, 7.92, 43.44], [-0.72, 3.53, 42.59], [-4.0, 0.93, 42.59], [-0.16, 6.2, 41.63], [-3.44, 3.6, 41.63], [-6.15, 3.67, 40.67], [-2.87, 6.27, 40.67], [-6.07, 7.08, 39.83], [-2.79, 9.68, 39.83], [-12.54, 5.28, 38.99], [-2.7, 2.68, 38.99], [-5.41, 2.74, 38.04], [-2.12, 5.35, 38.0], [-4.9, 5.44, 37.16], [-1.61, 8.06, 37.15], [-4.9, 8.92, 36.3], [-8.13, 6.35, 36.04], [-4.72, 1.84, 35.33], [-1.47, 4.49, 35.24], [-4.29, 4.67, 34.57], [-0.96, 7.33, 34.48], [-3.73, 7.34, 33.85], [-6.96, 4.46, 33.7], [-3.68, 0.1, 32.37], [-10.08, 2.15, 50.81], [-9.89, 5.28, 49.79], [-0.06, 2.75, 49.83], [-9.14, 7.71, 48.67], [-5.87, 10.36, 48.63], [-8.7, 0.15, 47.95], [-11.93, 7.91, 47.89], [-8.55, 3.55, 47.16], [-11.93, 0.87, 47.21], [-8.52, 6.94, 46.09], [-5.26, 9.52, 46.08], [-8.03, 9.68, 45.23], [-11.29, 7.06, 45.22], [-7.45, 1.92, 44.28], [-10.73, 9.72, 44.28], [-0.81, 0.12, 43.44], [-10.65, 2.72, 43.44], [-7.28, 8.73, 42.59], [-10.56, 6.13, 42.59], [-6.72, 1.0, 41.63], [-10.0, 8.8, 41.63], [-12.71, 8.87, 40.67], [-9.43, 1.07, 40.67], [-12.63, 1.87, 39.83], [-9.35, 4.47, 39.83], [-5.98, 0.08, 38.99], [-9.26, 7.88, 38.99], [-11.99, 7.93, 38.03], [-8.71, 0.13, 38.05], [-11.45, 0.28, 37.17], [-8.18, 2.85, 37.14], [-11.33, 3.72, 35.96], [-1.56, 1.11, 36.25], [-11.34, 7.06, 35.33], [-8.04, 9.63, 35.42], [-10.84, 9.77, 34.64], [-7.52, 1.92, 34.64], [-10.05, 1.76, 33.4], [-0.33, 9.92, 33.69], [-13.18, 2.56, 32.36]], "largest_force_eV_per_A": 0.047}, "notes_on_the_results": {"warnings": ["RbTbSe₂'s bare levels, and so the dipole, are those of its partly filled plane, and may be far from a real surface's. So may the line-up, where the crystals hardly bond.", "The joined cell has rearranged, moving an atom of Ag in Ag₃AsS₄ by 1.8 Å and an atom of Rb in RbTbSe₂ by 4.0 Å, and another search could end elsewhere."]}, "run_times": ["structure search with the learned potential PET-MAD and D3 (240 atoms): 550 s on 16 vCPUs (AMD EPYC).", "r²SCAN+rVV10 potentials and edges of a bulk crystal in our DFT code, 2 runs (4 to 16 atoms): 6 to 13 s each on 16 vCPUs (AMD EPYC).", "HSE06 band edges of a bulk crystal in our DFT code (16 atoms): 12 s on 16 vCPUs (Intel Xeon).", "HSE06 band edges of a bulk crystal in our DFT code (4 atoms): 34 s on 16 vCPUs (AMD EPYC).", "r²SCAN+rVV10 relaxation of a slab in our DFT code, 3 runs (80 to 240 atoms): 138 to 2,648 s each on 16 vCPUs (Intel Xeon).", "r²SCAN+rVV10 single point of a slab in our DFT code, 3 runs (80 to 240 atoms): 61 to 810 s each on 16 vCPUs (Intel Xeon)."]}